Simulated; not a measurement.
{"series": "Local modes of Ca_La–N_O in rhombohedral LaAlO₃, by charge", "what_changes": "the charge", "about": "These values are gathered from the members' own records, and the series may have further members that aren't given here. A pair of members is compared in the methods that have both. The methods disagree on it if two put it in opposite orders, each by more than any stated margin, and it's otherwise too close to tell if one is within that margin. Signs are counted likewise. A percentage is null where the mean size is within the margin. Agreement between methods doesn't show that they're right.", "quantities": [{"quantity": "the harmonic wavenumber of the highest local vibrational mode of the defect's light atoms and their neighbours, in cm⁻¹", "methods_and_checks": ["Plane-wave PAW DFT in VASP, by finite displacements, in cells of 64 to 224 sites. Each method relaxes the defect itself, on one fixed lattice. A mode counts as local only outside the host's phonon bands, so a defect with none may still vibrate faster than one whose mode lies in a gap between them. Another method's value is for the mode that is highest in r²SCAN, though it may not be that method's own highest. It's r²SCAN's value times their ratio, which may be from a smaller cell or fewer k-points. A small v is a vacancy. For modes of heavier atoms, r²SCAN passed a check against 45 measured lines in semiconductors, with none in an oxide. It found no mode for one. Its harmonic values of the rest were 2.0% off on average and 9% at worst, and its changes between defects in one host were 8% off, with the right sign in 269 of the 270 that were over 3%. HSE06 was about 2% off, and PBEsol and RPBE 3 to 4% too low."], "members": [{"member": "+2", "note": "In r²SCAN it lies 19% above the host's phonon bands. The light atom with the largest share is N (56%), which is nearest to O at 1.51 Å and O at 1.51 Å.", "r²SCAN": 912.0, "HSE06": 948.0, "PBEsol": 896.0, "RPBE": 893.0}, {"member": "+3", "note": "In r²SCAN it lies 43% above the host's phonon bands. The light atom with the largest share is N (57%), which is nearest to O at 1.36 Å and O at 1.37 Å.", "r²SCAN": 1099.0, "HSE06": 1185.0, "PBEsol": 1070.0, "RPBE": 1048.0}, {"member": "+4", "note": "In r²SCAN it lies 43% above the host's phonon bands. The light atom with the largest share is N (76%), which is nearest to O at 1.41 Å and O at 1.41 Å. Its form may be metastable in r²SCAN. It's sensitive to the cell's size.", "r²SCAN": 1096.0, "PBEsol": 1070.0, "RPBE": 1068.0}], "agreement": {"margin": 10.0, "all methods": {"on_each_member's_sign": {"agree": 3, "disagree": 0}, "on_each_pair's_order": {"agree": 2, "disagree": 0, "too_close_to_tell": 1}}, "PBEsol against r²SCAN": {"on_each_member's_sign": {"agree": 3, "disagree": 0}, "on_each_pair's_order": {"agree": 2, "disagree": 0, "too_close_to_tell": 1}, "mean_difference": -23.7, "mean_absolute_difference_as_percent_of_the_mean_size": 2.3, "mean_absolute_difference_in_changes_between_members_as_percent_of_their_mean_size": 7.0}, "RPBE against r²SCAN": {"on_each_member's_sign": {"agree": 3, "disagree": 0}, "on_each_pair's_order": {"agree": 2, "disagree": 0, "too_close_to_tell": 1}, "mean_difference": -32.7, "mean_absolute_difference_as_percent_of_the_mean_size": 3.2, "mean_absolute_difference_in_changes_between_members_as_percent_of_their_mean_size": 17.1}, "HSE06 against r²SCAN": {"on_each_member's_sign": {"agree": 2, "disagree": 0}, "on_each_pair's_order": {"agree": 1, "disagree": 0}, "mean_difference": 61.0, "mean_absolute_difference_as_percent_of_the_mean_size": 6.1, "mean_absolute_difference_in_changes_between_members_as_percent_of_their_mean_size": 26.7}}}]}